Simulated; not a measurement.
{"material": "Fm-3m Rb₂S(110) on Pnma LaCrO₃(001)", "family": "junctions of semiconductors and insulators", "design": {"substrate": "LaCrO3", "film": "Rb2S", "fit": 1}, "method": "One abrupt interface between two stoichiometric slabs in vacuum, at 0 K, with the film strained to the substrate. Indices are on the axes of each space group's standard setting. Each crystal was relaxed beforehand in r²SCAN+rVV10 in VASP. The learned potential PET-MAD ranked its faces and endings, and with D3 chose the arrangement, and but for magnetic metals and some other magnets set the film's thinning and inner displacements and each slab's far face, which DFT holds as they are. r²SCAN+rVV10 in our DFT code (PAW, 480 eV, dipole correction) relaxed up to 6 Å on each side of the interface, and the same atoms of each slab alone, for up to three pairs of endings. The values are those of the pair with the highest work of separation less the cost of its two cuts, which is the potential's less what the bare slabs gain in DFT. Band edges are those of the unstrained bulk crystals in HSE06, plus any spin–orbit shift from r²SCAN in VASP, lined up by the atoms' potentials in each slab's middle, and followed to the interface along any field there.", "check_against_measurements": {"summary": "The valence offsets were compared with published measurements on 103 pairs, whatever face was measured, and the conduction offsets on 40, many of them derived from measured gaps. They were 0.91 and 0.93 eV off (root mean square). Half of the valence offsets were within 0.38 eV, but 19 missed by over 1 eV, and the worst by 3.9 eV. Sorted afterwards, those with a face that is said to be made neutral by a partly filled plane, or with a warning of a field, did no better than predicting no change, and those with a gap of over 6 eV were about 1.2 eV off. The work and the dipole are unchecked. About a fifth of the library was added after this comparison: most of its magnets, ordered alloys and semimetals, every crystal of over 24 atoms, and those with Pr, Nd or a noble gas.", "properties": {"valence offset": {"bar": "missed, with a mean error in a change of 0.92 eV, against a bar of 0.35 and 1.76 for predicting no change", "least_change_taken_as_resolved": "0.95 eV"}, "conduction offset": {"bar": "missed, with a mean error in a change of 0.70 eV, against a bar of 0.35 and 1.42 for predicting no change", "least_change_taken_as_resolved": "0.95 eV"}}}, "known_limit": "Our DFT code often warns that a k-mesh, which is shifted off Γ, lacks the crystal's symmetry. For 107 bulk crystals with that warning, the HSE06 gaps were within 0.1 eV of VASP's. Its effect on the slabs is untested.", "warnings": ["HSE06 can miss a magnet's gap by over 1 eV. It makes those of iron(III)'s and chromium(III)'s oxides too wide, and those of manganese(II)'s compounds too narrow.", "Nothing tests how far the two crystals would react in time, or whether this interface could be grown. Other faces, endings or oxygen contents can give very different values."], "caution": "Some of these results are doubtful; see the notes after them.", "substrate": {"formula": "LaCrO3", "space_group": "Pnma", "lattice_lengths_A": [5.47, 7.74, 5.513], "face": "(001)", "cells_in_the_ending": 1, "outer_planes_before_relaxing": "O₂, O at 0.9 Å, La₂Cr₂ at 1.2 Å, O at 1.6 Å (the cut goes through a plane of O₄, and leaves it partly filled, with O₂)", "on_the_relaxed_bare_face": "each element's outermost atom lies at a depth of 0.0 Å for O, 0.9 Å for La and 1.0 Å for Cr", "space_group_note": "The group is that without the spins. The cell was relaxed in a magnetic order of lower symmetry.", "hse06_gap_eV": 4.41, "r2scan_rvv10_gap_without_spin_orbit_coupling_eV": 2.45, "spin_orbit_coupling_included": false, "bare_ionisation_energy_eV": 6.25, "bare_electron_affinity_eV": 1.85}, "film": {"formula": "Rb2S", "space_group": "Fm-3m", "lattice_lengths_A": [7.717, 7.717, 7.717], "face": "(110)", "cells_in_the_ending": 1, "outer_planes_before_relaxing": "Rb₂S, Rb₂S at 2.7 Å", "on_the_relaxed_bare_face": "each element's outermost atom lies at a depth of 0.0 Å for Rb and 0.2 Å for S", "note": "The lattice lengths are the unstrained crystal's, and the bare levels the strained film's.", "hse06_gap_eV": 2.96, "r2scan_rvv10_gap_without_spin_orbit_coupling_eV": 2.27, "spin_orbit_coupling_included": true, "bare_ionisation_energy_eV": 4.06, "bare_electron_affinity_eV": 1.1}, "fit": "1 cell of Rb₂S(110) on 1 of LaCrO₃(001), with [1-10] along [100], in 42.3 Å² and 91 atoms; the film is strained by +0.3% and +0.2% in the plane and −0.2% along its normal", "values": {"valence_offset_eV": 0.24, "conduction_offset_eV": -1.2, "work_of_separation_J_per_m2": 0.73, "shortest_distance_across_A": 2.7, "interface_dipole_eV": -1.95, "alignment": "straddling (type I), with the lower conduction edge in Rb₂S and the higher valence edge in Rb₂S"}, "standard_errors": {}, "definitions": {"valence_offset_eV": "The film's valence edge less the substrate's.", "conduction_offset_eV": "The film's conduction edge less the substrate's.", "work_of_separation_J_per_m2": "The energy to part the interface into two relaxed slabs, with the film still strained.", "shortest_distance_across_A": "The shortest distance between an atom of the substrate and one of the film.", "interface_dipole_eV": "How far joining raises the film's levels against the substrate's, from where a common vacuum level puts them."}, "search": ["the learned potential PET-MAD, with D3's dispersion, relaxed 32 placings of 2 pairs of endings, and has a work of separation of 0.91 J/m² for this one", "LaCrO₃ ends, before relaxing and in one cell of its face, in O₂, O at 0.9 Å, La₂Cr₂ at 1.2 Å, O at 1.6 Å (the cut goes through a plane of O₄, and leaves it partly filled, with O₂)", "Rb₂S ends, before relaxing and in one cell of its face, in Rb₂S, Rb₂S at 2.7 Å", "the potential has no spin, and was given Ga in place of Cr"], "other_endings": ["in the same DFT with LaCrO₃ ending in O₂, O at 1.1 Å, La₂Cr₂ at 1.5 Å, O at 1.9 Å (the cut goes through a plane of O₄, and leaves it partly filled, with O₂), which ranks 0.05 J/m² behind: valence offset +0.82 eV, conduction offset −0.63 eV, dipole −1.54 eV and work of separation 0.59 J/m², with a bare ionisation energy of 6.42 eV for LaCrO₃ and Rb–O nearest across (its joined cell's furthest atom, of O, moved 0.64 Å)"], "bonding": "shortest distance across 2.70 Å (Rb–O, the film's atom first); contacts within 1.17 times their covalent radii and 0.7 Å of both atoms' shortest: Rb–O 4.7 per nm² at 2.70–2.71 Å, S–La 2.4 per nm² at 2.99 Å", "magnetism": ["bulk LaCrO₃ is antiferromagnetic, with 2.7 µB on Cr, which came lowest from 4 collinear starts in VASP's r²SCAN before it was relaxed, by 28 meV for each magnetic atom; longer and non-collinear orders weren't tried, and the real crystal's may differ", "in our DFT code's spheres, which differ from VASP's, its magnetic atoms nearest the interface have 2.2 µB on Cr, against 2.2 µB on Cr at the bare face; inside the slab they have 2.3 µB on Cr", "LaCrO₃'s cells are counted as magnetic ones, and its slab's moments needn't cancel", "LaCrO₃'s edges leave out spin–orbit coupling", "with spins started as in the bulk, the joined cell has 0.0 µB, and its parts 0.0"], "moments_of_the_structures_atoms_bohr_magnetons": [-0.04, 0.04, 0.0, 0.0, 2.23, -2.23, -0.0, -0.0, -0.0, 0.0, -0.0, 0.0, 0.0, -0.0, -2.28, 2.29, -0.0, -0.0, 0.0, -0.0, -0.0, 0.0, 0.0, -0.0, 2.32, -2.32, -0.0, 0.0, 0.0, -0.0, -0.0, 0.0, -0.0, -0.0, -2.32, 2.32, 0.0, -0.0, 0.0, -0.0, 0.0, -0.0, -0.0, 0.0, 2.31, -2.31, -0.0, 0.0, -0.0, 0.0, -0.0, 0.0, 0.0, -0.0, -2.29, 2.29, -0.0, 0.0, -0.01, 0.01, -0.0, 0.0, -0.0, 0.0, 2.18, -2.18, 0.0, -0.0, -0.02, 0.02, -0.0, -0.0, 0.0, -0.0, -0.0, 0.0, 0.0, -0.0, 0.0, -0.0, 0.0, 0.0, -0.0, 0.0, -0.0, 0.0, -0.0, 0.0, -0.0, 0.0, -0.0], "structure": {"cell_A": [[5.47, 0.0, 0.0], [0.0, 7.74, 0.0], [0.0, 0.0, 50.4]], "symbols": "O O O La Cr Cr La O O O O O O La Cr Cr La O O O O O O La Cr Cr La O O O O O O La Cr Cr La O O O O O O La Cr Cr La O O O O O O La Cr Cr La O O O O O O La Cr Cr La O O O Rb Rb S Rb Rb S Rb Rb S Rb Rb S Rb Rb S Rb Rb S Rb Rb S", "substrate_atoms": 70, "positions_from_the_learned_potential_A": [[1.79, 0.04, 6.54], [1.79, 3.83, 6.54], [5.21, 5.81, 7.14], [2.78, 1.94, 7.48], [0.19, 3.94, 7.55], [0.19, 7.67, 7.55], [2.72, 5.81, 7.47], [5.34, 1.93, 7.61], [4.02, 7.59, 8.72], [4.01, 4.02, 8.72], [1.2, 7.45, 9.15], [1.2, 4.15, 9.15], [2.62, 1.93, 9.89], [5.34, 5.81, 10.27], [2.74, 3.86, 10.28], [2.74, 0.01, 10.28], [0.06, 1.94, 10.24], [2.85, 5.8, 10.63], [4.23, 0.3, 11.53], [4.23, 3.57, 11.53], [1.5, 0.29, 11.8], [1.5, 3.58, 11.8], [0.04, 5.8, 12.66], [2.85, 1.94, 13.02], [0.0, 3.87, 13.05], [0.0, 0.0, 13.05], [2.62, 5.8, 13.07], [5.43, 1.94, 13.43], [3.97, 7.45, 14.29], [3.97, 4.16, 14.29], [1.24, 7.45, 14.55], [1.24, 4.16, 14.55], [2.69, 1.94, 15.42], [5.36, 5.8, 15.78], [2.74, 3.87, 15.8], [2.74, 0.0, 15.8], [0.11, 1.94, 15.83], [2.78, 5.8, 16.19], [4.23, 0.29, 17.05], [4.23, 3.58, 17.05], [1.5, 0.29, 17.31], [1.5, 3.58, 17.31], [0.04, 5.8, 18.17], [2.85, 1.94, 18.53], [0.0, 3.87, 18.56], [0.0, 0.0, 18.56], [2.62, 5.8, 18.58], [5.43, 1.94, 18.94], [3.94, 7.46, 19.76], [3.94, 4.16, 19.76], [1.23, 7.51, 20.1], [1.23, 4.1, 20.1], [2.7, 1.93, 20.95], [5.37, 5.8, 21.24], [2.74, 3.84, 21.35], [2.74, 0.04, 21.35], [0.18, 1.93, 21.33], [2.73, 5.8, 21.63], [4.39, 0.13, 22.36], [4.39, 3.74, 22.36], [1.6, 0.29, 23.02], [1.59, 3.58, 23.02], [0.26, 5.81, 23.94], [2.69, 1.94, 24.72], [5.34, 3.8, 23.97], [5.34, 0.07, 23.97], [2.72, 5.81, 23.99], [0.06, 1.93, 24.58], [3.81, 7.59, 25.08], [3.81, 4.03, 25.08], [5.06, 0.17, 43.85], [5.06, 3.82, 43.86], [2.32, 2.0, 43.62], [2.33, 3.95, 41.04], [2.32, 0.03, 41.03], [5.06, 5.87, 41.19], [5.06, 0.06, 38.36], [5.06, 3.93, 38.36], [2.33, 1.99, 38.36], [2.33, 3.93, 35.64], [2.33, 0.06, 35.64], [5.06, 5.86, 35.64], [5.06, 0.06, 32.91], [5.06, 3.93, 32.91], [2.33, 1.99, 32.91], [2.33, 3.96, 30.21], [2.32, 0.01, 30.23], [5.06, 5.86, 30.21], [5.05, 0.1, 27.49], [5.04, 3.86, 27.49], [2.29, 1.97, 27.59]], "relaxed_positions_A": [[1.79, 0.04, 6.54], [1.79, 3.83, 6.54], [5.21, 5.81, 7.14], [2.78, 1.94, 7.48], [0.19, 3.94, 7.55], [0.19, 7.67, 7.55], [2.72, 5.81, 7.47], [5.34, 1.93, 7.61], [4.02, 7.59, 8.72], [4.01, 4.02, 8.72], [1.2, 7.45, 9.15], [1.2, 4.15, 9.15], [2.62, 1.93, 9.89], [5.34, 5.81, 10.27], [2.74, 3.86, 10.28], [2.74, 0.01, 10.28], [0.06, 1.94, 10.24], [2.85, 5.8, 10.63], [4.23, 0.3, 11.53], [4.23, 3.57, 11.53], [1.5, 0.29, 11.8], [1.5, 3.58, 11.8], [0.04, 5.8, 12.66], [2.85, 1.94, 13.02], [0.0, 3.87, 13.05], [0.0, 0.0, 13.05], [2.62, 5.8, 13.07], [5.43, 1.94, 13.43], [3.97, 7.45, 14.29], [3.97, 4.16, 14.29], [1.24, 7.45, 14.55], [1.24, 4.16, 14.55], [2.69, 1.94, 15.42], [5.36, 5.8, 15.78], [2.74, 3.87, 15.8], [2.74, 0.0, 15.8], [0.11, 1.94, 15.83], [2.78, 5.8, 16.19], [4.23, 0.29, 17.05], [4.23, 3.58, 17.05], [1.5, 0.29, 17.31], [1.5, 3.58, 17.31], [0.04, 5.8, 18.17], [2.85, 1.94, 18.53], [0.0, 3.87, 18.56], [0.0, 0.0, 18.56], [2.62, 5.8, 18.58], [5.43, 1.94, 18.94], [3.94, 7.46, 19.76], [3.94, 4.16, 19.76], [1.23, 7.51, 20.08], [1.23, 4.1, 20.09], [2.75, 1.93, 20.95], [5.39, 5.81, 21.24], [2.75, 3.85, 21.31], [2.75, 0.02, 21.31], [0.21, 1.93, 21.35], [2.74, 5.81, 21.59], [4.39, 0.11, 22.36], [4.4, 3.76, 22.36], [1.59, 0.29, 22.93], [1.59, 3.59, 22.93], [0.16, 5.81, 23.85], [2.75, 1.94, 24.53], [5.33, 3.84, 23.95], [5.33, 0.03, 23.95], [2.71, 5.81, 23.94], [-0.14, 1.93, 24.32], [3.76, 7.57, 25.03], [3.76, 4.04, 25.03], [4.94, 0.16, 43.83], [4.94, 3.81, 43.84], [2.2, 1.99, 43.6], [2.2, 3.94, 41.02], [2.2, 0.02, 41.01], [4.94, 5.86, 41.17], [4.94, 0.05, 38.34], [4.94, 3.92, 38.34], [2.21, 1.98, 38.34], [2.21, 3.92, 35.62], [2.21, 0.05, 35.62], [4.94, 5.85, 35.62], [4.94, 0.05, 32.9], [4.94, 3.92, 32.9], [2.21, 1.98, 32.9], [2.18, 3.93, 30.18], [2.18, 0.03, 30.18], [4.92, 5.85, 30.19], [4.86, 0.11, 27.5], [4.85, 3.85, 27.5], [2.1, 1.98, 27.45]], "largest_force_eV_per_A": 0.074}, "notes_on_the_results": {"warnings": ["LaCrO₃'s bare levels, and so the dipole, are those of its partly filled plane, and may be far from a real surface's. So may the line-up, where the crystals hardly bond."]}, "run_times": ["structure search with the learned potential PET-MAD and D3 (91 atoms): 225 s on 16 vCPUs (AMD EPYC).", "r²SCAN+rVV10 potentials and edges of a bulk crystal in our DFT code, 2 runs (3 to 20 atoms): 4 to 41 s each on 16 vCPUs (AMD EPYC, Intel Xeon).", "HSE06 band edges of a bulk crystal in our DFT code, 2 runs (3 to 20 atoms): 5 to 23 s each on 16 vCPUs (AMD EPYC).", "r²SCAN+rVV10 relaxation of a slab in our DFT code, 5 runs (21 to 91 atoms): 38 to 1,288 s each on 16 vCPUs (Intel Xeon).", "r²SCAN+rVV10 single point of a slab in our DFT code, 5 runs (21 to 91 atoms): 18 to 237 s each on 16 vCPUs (Intel Xeon)."]}